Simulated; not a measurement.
{"film": "amorphous In–Ga oxide (In:Ga = 3:1)", "defect": "an added O₂ molecule", "series": "O₂ molecules in amorphous In–Ga oxide (In:Ga = 3:1), from site to site", "method": "Plane-wave PAW DFT in our DFT code, at the one k-point (¼, ¼, ¼) and at the film's own fixed lattice. r²SCAN found the structures, with the middle of a smooth cutoff at 330 eV in the searches and then at 540 eV. HSE06, DD-PBE0 and HISS are single points at those structures, at 510 eV. DD-PBE0 has 1/ε∞ = 0.255 of exact exchange, by the film's calculated ε∞, and HISS is a double range-separated hybrid. An even number of electrons was relaxed without spin, and then tested for a lower magnetic state in r²SCAN, but not in the hybrids. \"HSE06, relaxed\" is no single point, but has each structure converged again in HSE06. At each charge DFT relaxed starting structures about the site. Where a first round of those gave a form of the wanted sort, with an even number of electrons, a learned potential proposed more. The lowest form of that sort was taken, which needn't be the lowest in the cell. Where hops were searched, it then settled, step by step, into any lower minimum that it reaches with its charge kept, either over less than 0.2 eV or, if that minimum is no hop away, by a way no higher than its lowest hop. The film wasn't annealed about it. The two added O stay bonded: as a molecule at 0, a superoxide at −1 and a peroxide at −2. Unlike other even forms, the molecule was relaxed with spin, as a triplet, and has to keep at least 1.4 of its spin of 2 on its own atoms. Two separate added O may lie lower, and so may the charge −4, as two oxide ions. The first starts lay within about 3.5 Å of the chosen O, and were followed wherever they relaxed to. No dispersion correction was added, which would lower a molecule's energy in the film. Its turning and rattling are treated as harmonic vibrations, which is crude in a wide void. A hop moves the defect by over 1.5 Å, or changes which anions are bonded to each other. It keeps its charge all the way, and in r²SCAN has a barrier back of at least 0.15 eV. Ways on which the charge leaves for a band weren't aimed at, and don't count. A hop may only cross the void that it's in, and leaving that can take several times as much, so the lowest doesn't show how mobile it is. It starts beside its cell's widest void, so the barriers to leaving that are probably higher than those between narrower places. Only the triplet's moves to other voids were aimed at, and at most sites only to those in which the molecule has at least 1.6 of its spin. That shuts out narrow voids, and any where it shares its spin with the film's O. A way counts if it keeps 1.4 at every minimum, though it may have less at a saddle. Splitting, or bonding to the film's O as a singlet, may be easier. A hop's barrier is r²SCAN's highest saddle over the start, with no zero-point energy or correction for images. Where it has several, those within 0.1 eV of that one were tested too, and some lower ones, as where its prefactor is large. Its rate adds the waiting time over any of them that lengthens the wait by a quarter or more in some method. An untested one may still be the slowest. A rate is along that one way, and counts no time in any minimum but the start. A hop's end may fall further. A single hop may be undone, so these aren't the activation energies of diffusion. Climbing-image nudged elastic bands (NEBs) ran towards the likeliest neighbouring minima. A saddle was sought at each hump, and any that converged was relaxed down both sides, until saddles, or NEBs with no hump, joined the two ends, or a few rounds had run. The lowest hops found are given, with each sort of end in turn. Rates are from harmonic transition-state theory with quantum modes and no thermal expansion, times Skodje and Truhlar's tunnelling factor for a parabolic barrier. A prefactor is one saddle's rate divided by exp(−barrier/kT), so it includes the zero-point energy, which the barrier leaves out. Every method's rate has r²SCAN's prefactor, in which any other mode within 15 cm⁻¹ of zero counts as 15. The modes are the whole cell's, at the lower cutoff. Structures and charges are r²SCAN's. A way that was still unjoined after a few rounds of NEBs was dropped, unless those put it under every joined hop, in which case more were run. In, Ga and Zn count as bonded to O, F or N within 2.65, 2.35 and 2.5 Å, and to Cl within 0.35 more. Two anions are bonded within 2.1 Å, or 2.3 with Cl. A metal's count of O leaves out an added O₂. Its bond to O is broken or made if it passes that length by 0.15 Å on both sides.", "film's_making": "The film is modelled by 8 cubic, periodic and stoichiometric cells of 180 atoms, with no surface and no hydrogen of their own. A learned potential cooled each from a melt, at 10 K/ps from 1,900 to 700 K, at no pressure. r²SCAN relaxed the cells to zero pressure, though a cube keeps a shear stress of about 1 GPa, and aged them: it put a vacancy (neutral, and +2) or a proton at each O, or a hydride beside each metal atom, relaxed, undid that and relaxed again, and kept any form that was over 0.04 eV lower with no O–O or metal–metal bond. A wider search can still find lower ones. A sputtered or ALD film isn't made so, and its structure may differ.", "known_errors": "At 14 sites of seven such defects in two compositions, r²SCAN's search was repeated with about twice the starts and paths. Two, of F and Cl in an O's place, found lower starts and hadn't ended. Of the others' 14 lowest barriers, eight stayed within 0.05 eV, and six fell, by 3 to 23%, so a lower hop is often missed. Converged again in cells four times as large, in r²SCAN at the lower cutoff, 13 barriers moved by 0.06 eV (root mean square; 4% of their mean), and one of them by about 20%. Another, which moves 26 atoms, didn't converge there. At the same structures, 94 r²SCAN barriers, none of them O₂'s, differed in VASP by 0.05 eV (root mean square; 4% of their mean), and the oxide ion's by 9%. Against the RPA at the same structures, 131 barriers of F, Cl, N₂ and the oxide ion differed by 8% in r²SCAN, 4% in HSE06, 5% in DD-PBE0 and 14% in HISS (root mean squares, over their mean of 1.3 eV). These defects' prefactors weren't tested, and nor was the harmonic approximation.", "lab_check": "We know of no measured barrier or rate that is surely this defect's, so these values are unchecked.", "cell": {"atoms": "In54 Ga18 O108", "side_Å": 13.21, "film's_density_g/cm³": 6.51}, "site": "cell 5, site 119, an O that was chosen beside its cell's widest void", "charges": [{"charge": "0", "start": {"it_is": "a triplet O₂ molecule", "bonds": ["O–O at 1.213 Å"], "its_anions": [{"atom": "O", "its_metals_(and_how_many_O_each_has)": "none", "Bader_charge_e": -0.02, "spin": 0.93}, {"atom": "O", "its_metals_(and_how_many_O_each_has)": "In at 2.49 Å (5 O)", "Bader_charge_e": -0.15, "spin": 0.81}]}, "other_charges'_lowest_forms,_with_electrons_at_the_conduction_edge": {"−1": {"away_Å": 0.3, "over_this_start,_with_that_move_but_no_barrier_eV": {"r²SCAN": -0.05, "HSE06": -0.28, "DD-PBE0": -0.61, "HISS": -0.78, "HSE06, relaxed": -0.3}}, "−2": {"away_Å": 4.2, "over_this_start,_with_that_move_but_no_barrier_eV": {"r²SCAN": 0.15, "HSE06": -0.21, "DD-PBE0": -0.85, "HISS": -1.12, "HSE06, relaxed": -0.26}}}, "search": "12 relaxations at neighbouring places, 1 NEBs and 1 saddles, some of which may be the same", "hops": [{"hop": "O₂ moves to another place", "its_move_Å": 3.68, "saddles_on_the_way": 1, "film's_change": {"furthest_move": "O by 3.75 Å", "move_over_0.5_Å": "2 O"}, "saddle": {"its_unstable_mode_moves_most": "O", "bonds": ["O–O at 1.211 Å"], "its_anions": [{"atom": "O", "its_metals_(and_how_many_O_each_has)": "none", "Bader_charge_e": -0.07, "spin": 0.89}, {"atom": "O", "its_metals_(and_how_many_O_each_has)": "none", "Bader_charge_e": -0.05, "spin": 0.94}], "atoms_within_3.5_Å_of_the_moving_O_xyz": "O 0.00 0.00 0.00; O -0.87 -0.67 0.52; O -0.60 1.82 1.54; O 1.19 -2.11 0.89; O -0.89 -1.51 -2.01; O -0.17 1.97 -1.99; In -0.02 0.08 -2.86; In -1.40 2.51 -0.37; In 0.22 -2.84 -0.83; Ga -1.78 0.86 2.56; O 2.23 2.51 -0.33; Ga 0.64 -2.04 2.61; O 2.25 -1.98 -1.59; O -3.12 0.11 1.51", "imaginary_wavenumber_cm⁻¹": 63}, "end": {"it_is": "a triplet O₂ molecule", "bonds": ["O–O at 1.208 Å"], "its_anions": [{"atom": "O", "its_metals_(and_how_many_O_each_has)": "none", "Bader_charge_e": -0.07, "spin": 0.9}, {"atom": "O", "its_metals_(and_how_many_O_each_has)": "none", "Bader_charge_e": -0.04, "spin": 0.92}]}, "end_over_the_start_eV": {"r²SCAN": 0.15, "HSE06": 0.02, "DD-PBE0": 0.02, "HISS": -0.06, "HSE06, relaxed": 0.03}, "barrier_eV": {"r²SCAN": 0.4, "HSE06": 0.33, "DD-PBE0": 0.33, "HISS": 0.31, "HSE06, relaxed": 0.34}, "barrier's_range_across_methods": {"eV": 0.09, "percent_of_their_mean": 25}, "zero-point_change_eV": 0.0, "rates": {"100 °C": {"prefactor_THz": 2.9, "log10_of_the_rate_per_second": {"r²SCAN": 7.1, "HSE06": 8.0, "DD-PBE0": 8.0, "HISS": 8.2, "HSE06, relaxed": 7.9}, "range_in_decades": 1.2}, "250 °C": {"prefactor_THz": 3.0, "log10_of_the_rate_per_second": {"r²SCAN": 8.6, "HSE06": 9.3, "DD-PBE0": 9.3, "HISS": 9.5, "HSE06, relaxed": 9.2}, "range_in_decades": 0.8}, "400 °C": {"prefactor_THz": 3.1, "log10_of_the_rate_per_second": {"r²SCAN": 9.5, "HSE06": 10.0, "DD-PBE0": 10.0, "HISS": 10.1, "HSE06, relaxed": 10.0}, "range_in_decades": 0.6}}}], "notes": ["In r²SCAN, HSE06, DD-PBE0, HISS and relaxed HSE06, another charge's lowest form lies under the top of every hop that was found, so it may sooner change its charge in a film that has free electrons. Doing so in place may take more."]}], "note_on_the_runs": "A run of rough relaxations has up to four, with the time of all and the steps of the longest.", "run_times": ["rough r²SCAN relaxations of a search, in our DFT code, 3 runs (182 atoms): 1,747 to 3,231 s each on 8 vCPUs (Intel Xeon).", "rough r²SCAN bands, with their saddles and descents, in our DFT code (182 atoms): 5,552 s on 8 vCPUs (Intel Xeon).", "r²SCAN saddle search and single point, in our DFT code (182 atoms): 842 s on 16 vCPUs (AMD EPYC).", "single points in HSE06, DD-PBE0, HISS, with the search for lower states, in our DFT code, 2 runs (182 atoms): 289 to 321 s each on one H100.", "HSE06 saddle search and single point, in our DFT code (182 atoms): 2,424 s on 32 vCPUs (AMD EPYC).", "r²SCAN relaxation and single point, in our DFT code (182 atoms): 572 s on 16 vCPUs (AMD EPYC).", "HSE06 relaxation and single point, in our DFT code (182 atoms): 4,139 s on 32 vCPUs (Intel Xeon).", "the whole cell's rough r²SCAN force constants, by finite differences, in our DFT code, 2 runs (182 atoms): 333 to 356 s each on one H100."]}